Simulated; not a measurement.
{"title": "Diffusion of N through Ag, as an interstitial", "series": ["Light impurities in Ag, between the sites", "N in elemental metals, between the sites"], "method": "Plane-wave PAW DFT in VASP 6.6.1, in a neutral periodic cell of the ideal crystal, of fixed size, with no spin–orbit coupling. The supercells have no spin, though PBEsol tested the guest's main structures for a moment. The learned potentials PET-MAD-S 1.6 and PET-OMat-S 1.0 proposed structures and shaped the optimiser's steps, and give none of the values. r²SCAN relaxed them with quicker settings: a coarse 2×2×2 k-mesh, a smearing of 0.2 eV, a cutoff of 400 eV, and softer PAW datasets, some with fewer semicore shells. Those also gave the guest's force constants, by central differences with the host held still. Its final energies are single points at 500 eV, with the recommended or harder datasets, on a 5×5×5 mesh in the coarse mesh's density (Harris's energy), extrapolated from a smearing of 0.1 eV to none. For those each structure was given any symmetry that it had within 0.1 Å, and stretched to those datasets' lattice, which was relaxed at 800 eV. r²SCAN+rVV10, PBEsol and RPBE gave single points at those structures on the coarse mesh, stretched to each one's own lattice (for r²SCAN+rVV10 only to first order, by the pressure), and take r²SCAN's correction for the mesh and its force constants. Each relaxed its own gases and elements.", "search": "Between them the potentials found 6 forms and tried 40 paths. r²SCAN's runs on those that could matter numbered 4 for single points, 1 for relaxations and 1 for searches for saddles. Each new saddle that converged was followed down to its ends. Twenty random cases were searched again, harder and from another seed but with the same potentials. They gave no path that was over 0.02 eV (1%) lower. The guest may push out a host atom that stays near, but the crystal has no other defect. In a real film, grain boundaries are often much faster than the lattice.", "definitions": "A migration barrier is the highest saddle of the lowest path found on which the guest can travel without end in those directions, over its lowest form. Directions are on the conventional cell's three axes. The diffusivity is a lone interstitial's, from harmonic transition-state theory for each hop found, summed over the crystal's network of them. It counts only the guest's own vibrations, and leaves out the host's, tunnelling, recrossing, expansion, melting and changes of phase. The theory fails where a barrier is under a few kT, and an error of 0.1 eV is 0.75 decades at 400 °C. The activation energy and D₀ are those of the tangent to ln D against 1/kT. The permeability is the interstitials' steady flux times a film's thickness, with 1 bar of each named gas on one side and no guest on the other. It assumes a dilute solution, surfaces in equilibrium with the gases, and that no compound of the guest forms, so under a reactive gas it's only a coefficient, to be scaled down to the guest's real activity. A relaxation volume is the defect's swelling of the crystal at a fixed shape: the rise in the cell's pressure times its volume, over the bulk modulus for an even scaling of the perfect crystal. A free crystal's can differ much where the crystal is anisotropic or its atoms shift under pressure, and a small one even in sign. The strain energy is roughly what the even swelling would release, and hasn't been taken off.", "known_errors": "The main method was set against measurements of B, C, N or O in metals, few of which are the metals of chips: 17 activation energies were off by 11% on average (0.16 eV, at worst 0.59, and 8 too high), and their changes between hosts by 43%, with the right sign in 26 of the 27 large ones; 14 diffusivities were off by 1.3 decades on average (at worst 2.8, and 2 too high). That missed our marks for the diffusivities. Any other quantity here is unchecked. In tests, a still finer mesh moved barriers by up to 0.04 eV (3%) in eight cases, harder datasets at 600 eV by up to 0.01 eV (1%) in six, and a self-consistent density by as much in five. The fine mesh's own correction can be 0.2 eV (about 10%), so the path that the coarse one chose may not be quite the lowest. The cell's size wasn't tested. Relaxation volumes come from the coarse mesh, and were up to 12% off for five interstitials, and probably about 20% for copper's vacancy, though one doubtful test gave 50%. A hop that seemed to lie well under the highest had only one single point, which can miss its top.", "host": {"name": "Ag", "structure": "face-centred cubic", "space_group": "Fm-3m (225)", "r²SCAN lattice constants, Å": [4.106, 4.106, 4.106], "r²SCAN bulk modulus, under a uniform stretch with no relaxation, GPa": 104, "supercell": "108 sites, about 12 Å or more from their images"}, "values": {"migration barrier in all three dimensions, eV": {"static": {"r²SCAN": 0.64, "r²SCAN+rVV10": 0.67, "PBEsol": 0.62, "RPBE": 0.53}, "with zero-point energies": {"r²SCAN": 0.63, "r²SCAN+rVV10": 0.66, "PBEsol": 0.62, "RPBE": 0.52}}, "agreement": "r²SCAN, r²SCAN+rVV10, PBEsol and RPBE put the lowest static barrier from 0.53 to 0.67 eV, a spread of 22% of r²SCAN's value.", "diffusivity": {"log₁₀ D, with D in m²/s": {"100 °C": {"r²SCAN": -14.9, "r²SCAN+rVV10": -15.3, "PBEsol": -14.7, "RPBE": -13.4}, "400 °C": {"r²SCAN": -11.1, "r²SCAN+rVV10": -11.3, "PBEsol": -10.9, "RPBE": -10.2}, "800 °C": {"r²SCAN": -9.3, "r²SCAN+rVV10": -9.4, "PBEsol": -9.2, "RPBE": -8.7}}, "activation energy at 400 °C, eV": {"r²SCAN": 0.64, "r²SCAN+rVV10": 0.67, "PBEsol": 0.63, "RPBE": 0.53}, "log₁₀ D₀ at 400 °C, with D₀ in m²/s": {"r²SCAN": -6.3, "r²SCAN+rVV10": -6.3, "PBEsol": -6.3, "RPBE": -6.3}}, "log₁₀ of the permeability, in atoms m⁻¹ s⁻¹": {"under N₂": {"100 °C": {"r²SCAN": -33.1, "r²SCAN+rVV10": -31.8, "PBEsol": -29.4, "RPBE": -36.1}, "400 °C": {"r²SCAN": -10.2, "r²SCAN+rVV10": -9.4, "PBEsol": -8.1, "RPBE": -11.8}, "800 °C": {"r²SCAN": 0.6, "r²SCAN+rVV10": 1.0, "PBEsol": 1.8, "RPBE": -0.5}}, "under NH₃ and H₂": {"100 °C": {"r²SCAN": -36.4, "r²SCAN+rVV10": -35.1, "PBEsol": -36.0, "RPBE": -37.2}, "400 °C": {"r²SCAN": -9.4, "r²SCAN+rVV10": -8.7, "PBEsol": -9.2, "RPBE": -9.9}, "800 °C": {"r²SCAN": 3.3, "r²SCAN+rVV10": 3.8, "PBEsol": 3.4, "RPBE": 3.0}}}}, "the lowest form, in r²SCAN": {"form": "The guest lies 2.05 Å from the nearest site, which is one of Ag.", "guest's nearest atoms' distances, Å": {"Ag": [2.2, 2.2, 2.2, 2.2, 2.2, 2.2]}, "guest's Bader charge, e": -1.0, "guest's Bader volume, Å³": 9.7, "quanta of the guest's vibrations, meV": [46, 46, 46], "relaxation volume, Å³": 8.1, "strain energy of the fixed cell, eV": 0.01, "atoms around the guest (x y z from it, Å)": "Ag 0.00 0.00 -2.20; Ag 0.00 0.00 2.20; Ag -2.20 0.00 0.00; Ag 2.20 0.00 0.00; Ag 0.00 -2.20 0.00; Ag 0.00 2.20 0.00; Ag -2.07 -2.07 -2.07; Ag -2.07 2.07 -2.07"}, "the highest saddle for travel in all three dimensions, in r²SCAN": {"on a hop in which": "the guest moves 1.77 Å", "form": "The guest lies 1.69 Å from the nearest site, which is one of Ag.", "guest's nearest atoms' distances, Å": {"Ag": [2.06, 2.06, 2.06, 2.18]}, "guest's Bader charge, e": -0.91, "guest's Bader volume, Å³": 10.8, "quanta of the guest's vibrations across the path, meV": [60, 60], "relaxation volume, Å³": 11.0, "strain energy of the fixed cell, eV": 0.02, "atoms around the guest (x y z from it, Å)": "Ag 0.98 0.98 1.52; Ag 0.98 -1.52 -0.98; Ag -1.52 0.98 -0.98; Ag -1.26 -1.26 1.26; Ag 0.80 0.80 -2.87; Ag 2.87 0.80 -0.80; Ag 0.80 2.87 -0.80; Ag -1.25 -1.25 -2.89; Ag 2.89 -1.25 1.25; Ag -1.25 2.89 1.25"}, "path": {"about": "These hops can be repeated without end, with any steps between forms that differ by under 0.35 Å, which are taken to have no barrier and aren't listed. Energies here are r²SCAN's with the quicker settings, which can be 0.1 eV or more off, over form A, which is the lowest. A form with no energy wasn't fully relaxed in DFT, and its shape may be a learned potential's.", "forms": {"A": {"energy, eV": 0.0, "form": "The guest lies 2.05 Å from the nearest site, which is one of Ag.", "guest's nearest atoms' distances, Å": {"Ag": [2.2, 2.2, 2.2, 2.2, 2.2, 2.2]}}, "B": {"energy, eV": null, "form": "The guest lies 1.77 Å from the nearest site, which is one of Ag.", "guest's nearest atoms' distances, Å": {"Ag": [2.07, 2.07, 2.07, 2.07]}}}, "hops": [{"from": "A", "to": "B", "in which": "the guest moves 1.77 Å", "top, eV": 0.66}, {"from": "B", "to": "A", "in which": "the guest moves 1.77 Å", "top, eV": 0.66}]}, "run_times": ["a perfect crystal, relaxed in r²SCAN in VASP, 3 runs (1 atoms): 24 to 101 s each on 32 vCPUs (AMD EPYC).", "a perfect crystal, relaxed in PBEsol in VASP, 2 runs (1 atoms): 40 to 52 s each on 32 vCPUs (AMD EPYC).", "a perfect crystal, relaxed in RPBE in VASP, 2 runs (1 atoms): 54 s each on 32 vCPUs (AMD EPYC).", "a perfect crystal, relaxed in r²SCAN+rVV10 in VASP, 2 runs (1 atoms): 99 to 155 s each on 32 vCPUs (AMD EPYC, Intel Xeon).", "a reference gas, relaxed in r²SCAN in VASP, with its vibrations, 3 runs (2 to 4 atoms): 197 to 542 s each on 16 vCPUs (AMD EPYC).", "a reference gas, relaxed in PBEsol in VASP, with its vibrations, 3 runs (2 to 4 atoms): 131 to 211 s each on 16 vCPUs (AMD EPYC).", "a reference gas, relaxed in RPBE in VASP, with its vibrations, 3 runs (2 to 4 atoms): 90 to 210 s each on 16 vCPUs (AMD EPYC).", "a reference gas, relaxed in r²SCAN+rVV10 in VASP, with its vibrations, 3 runs (2 to 4 atoms): 550 to 1,448 s each on 16 vCPUs (AMD EPYC).", "single points in r²SCAN and r²SCAN+rVV10 in VASP, with Bader charges by critic2, and r²SCAN's levels on the fine mesh, 3 runs (108 to 109 atoms): 1,971 to 2,872 s each on 32 vCPUs (AMD EPYC, Intel Xeon).", "a PBEsol single point in VASP, on the coarse mesh, 3 runs (108 to 109 atoms): 661 to 901 s each on 16 vCPUs (AMD EPYC, Intel Xeon).", "a RPBE single point in VASP, on the coarse mesh, 3 runs (108 to 109 atoms): 820 to 974 s each on 16 vCPUs (AMD EPYC, Intel Xeon).", "a search for forms and paths with the learned potential PET-MAD-S 1.6, which only proposes structures (109 atoms): 621 s on 8 vCPUs (AMD EPYC).", "a search for forms and paths with the learned potential PET-OMat-S 1.0, which only proposes structures (109 atoms): 446 s on 8 vCPUs (AMD EPYC).", "the choice of the next runs, with any further paths from the learned potential PET-MAD-S 1.6, 3 runs: 2 to 3 s each on 4 vCPUs (AMD EPYC).", "a r²SCAN single point in VASP, to screen a proposed structure, 4 runs (109 atoms): 592 to 1,443 s each on 16 vCPUs (AMD EPYC).", "a r²SCAN relaxation in VASP, with the guest's force constants (109 atoms): 3,020 s on 32 vCPUs (AMD EPYC).", "a r²SCAN search for a saddle in VASP, with the guest's force constants and a descent to its ends (109 atoms): 4,766 s on 32 vCPUs (AMD EPYC).", "PBEsol single points in VASP, with and without spin, 2 runs (109 atoms): 1,702 to 1,749 s each on 16 vCPUs (AMD EPYC, Intel Xeon)."]}